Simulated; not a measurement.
{"reaction": "Hf(CH3O)(MeCp)2(CH3) + SiH3OH → Hf(OSiH3)(MeCp)2(CH3) + CH3OH", "site": "SiH3OH stands for a lone silanol, in its smallest model. The surface is silica.", "what": "Exchange. It breaks Hf–O and H–O, and makes Hf–O and H–O.", "abbreviations": {"MeCp": "methylcyclopentadienyl, C6H7"}, "about": "In area-selective deposition, unwanted growth often starts at a few sites or flaws of the surface that should stay bare. This is one first reaction at such a site, of a precursor, a fragment of one, an inhibitor, a co-reactant or a by-product. The second reactant is a small molecule that stands for one site of a surface, and its other groups only cap the bonds that would go on into the solid. It's free in the gas, so it lacks the solid's stiffness, crowding and neighbouring sites, and a cap that bends round and binds can set a value or a trend. Each molecule is taken as a monomer, though some dimerise, as many of Al's do. The entropies and rates are those of two free molecules, so they don't give a chance of sticking to a surface. The reaction was listed by rule, so the same pair may react faster in another way, and its molecules may never have been made. A complex may be held by a cap, and needn't be the lowest. Formulas show which atoms were joined at the start, and no multiple bonds.", "method": {"program": "PySCF 2.15.1, in Gaussian basis sets with density fitting. Elements beyond Kr have scalar-relativistic core potentials, and lighter ones no relativity.", "search": "The learned potential OrbMol-v2 searched each molecule's shapes, conformers and spins. It sought the path from random guesses with the bonds half made, and by drawing the free molecules together, and followed each saddle down on both sides. Isomers of one complex are taken to interconvert freely.", "structures": "The lowest few forms of each molecule and the lowest path's saddles were relaxed in ωB97X-D3(BJ), in def2-TZVP with def2-SVP on C and H. So were that path's intermediates, and the reactants' complex and the deepest one where the potential binds them by over 34 kJ/mol, in one whole spin. That functional also gave the harmonic vibrations (by finite differences), the dipoles, the Mayer bond orders and the Hirshfeld charges, whose free atoms are spherical, spin-restricted Hartree–Fock ones.", "energies": "Single points on those structures in def2-TZVPD, with no counterpoise correction. ωB97M-V is the main method, and each molecule has the spin that is lowest in it. Open shells are unrestricted, and so is a singlet saddle, pair's complex or molecule with a partly filled d shell, where ωB97X-D3(BJ) finds that lower. Those states were tested for stability only in that functional, from which the others start. The d⁰ molecules of Cr, Ru and Os were tested too, unless a doubt says otherwise, but are taken as open shells only where all four functionals prefer that by 8 kJ/mol or more, since exact exchange favours it. Other singlet molecules are restricted and untested. r²SCAN has no exact exchange, and usually puts barriers too low. Spin–orbit coupling is left out, but for the levels of free O, OH and halogen atoms, which are from separate first-order PBE0 runs in our DFT code.", "thermal_terms": "Ideal gases at 1 bar, of rigid rotors with unscaled harmonic vibrations, each in one conformer. The entropy of modes under about 100 cm⁻¹ is damped by Grimme's formula. All the methods share these terms.", "rates": "Transition-state theory from the free reactants over each saddle, with Eckart's tunnelling. That is in series with their meeting, as hard spheres 5 Å across, and with the products' parting, by detailed balance with such a meeting (or for a single product, with its falling apart at kT/h). They're forward rates, in the limit of high pressure, with any complex in a steady state. An error of 10 kJ/mol changes one eightfold at 300 °C. The shared entropies' error can be tenfold too, and isn't in the spread."}, "known_errors": ["Against measurements on small molecules, ωB97M-V missed three of our five marks. Its reaction enthalpies are off by 7 kJ/mol on average (8%) in 27 cases with no transition metal, which passed, and by 20 (24%) in 14 with one, which missed. Its 16 rates of abstraction are off threefold on average, which passed. Its 12 other rates are off twentyfold, and their changes between like cases by 106%, which missed. The worst are its only two of transition metals: Ti(NMe2)4 with NH3 is ten million times too slow, for no known reason, and Fe(CO)4 with H2, which changes spin, 20,000 times too fast. Its 20 activation energies are off by 7 kJ/mol (42%), which missed. In that order CCSD(T), which lacks that Ti case, is off by 6%, 16%, elevenfold, eightfold and 21%. Four more cases have no calculated rate. Nearly all the rates are of silanes and germanes, and none is of Mo, W, Ru, Rh or Ir, nor of an exchange between centres, a silylation, an addition to an oxo or a transfer of O.", "In 47 random cases with a rate, most of them small, a separate search from other random starts gave one over ten times higher in 1 (2%), by 300,000 times, and over ten times lower in 2.", "DFT refines only the potential's lowest saddle for a stage, unless that fails. ", "No site's model was checked against a measurement on a surface. So a small difference between two sites may be chance."], "molecules": {"Hf(CH3O)(MeCp)2(CH3)": {"spin": "singlet", "reacting_bonds": ["Hf–O 1.95 Å, order 1.03"], "charges_e": ["Hf +0.56"], "dipole_D": 1.67, "symmetry_number": 1}, "SiH3OH": {"spin": "singlet", "reacting_bonds": ["H–O 0.96 Å, order 0.94"], "dipole_D": 1.35, "symmetry_number": 1}, "Hf(OSiH3)(MeCp)2(CH3)": {"spin": "singlet", "reacting_bonds": ["Hf–O 1.98 Å, order 0.91"], "charges_e": ["Hf +0.58"], "dipole_D": 2.35, "symmetry_number": 1}, "CH3OH": {"spin": "singlet", "reacting_bonds": ["H–O 0.96 Å, order 0.98"], "dipole_D": 1.78, "symmetry_number": 1}}, "reaction_enthalpy_at_298_K_kJ_mol": {"ωB97M-V": -25.0, "PW6B95-D3(BJ)": -24.8, "PBE0-D3(BJ)": -24.9, "r²SCAN-D4": -22.4, "range": "2.6 kJ/mol, 11% of their mean size", "signs": "agree"}, "of_which_zero_point_kJ_mol": 2.9, "reaction_entropy_at_298_K_J_mol_K": -9.1, "ωB97M-V_reaction_free_energy_at_1_bar_kJ_mol": {"100 °C": -21.5, "200 °C": -20.3, "300 °C": -19.0, "400 °C": -17.6}, "paths": [{"whole_spin": "singlet", "tries": 208, "path": "The lowest found. A lower one may exist.", "stages": [{"saddle_between": "the reactants' complex and the products' complex, by descents on the potential, whose saddle is like this one", "imaginary_mode_cm-1": "406i", "enthalpy_over_the_free_reactants_at_298_K_kJ_mol": {"ωB97M-V": -9.3, "PW6B95-D3(BJ)": -9.4, "PBE0-D3(BJ)": -10.2, "r²SCAN-D4": -11.6, "range": "2.3 kJ/mol, 23% of their mean size", "signs": "agree"}, "of_which_zero_point_kJ_mol": 0.1, "entropy_at_298_K_J_mol_K": -190.8, "parting": ["Hf–O 2.15 Å, order 0.64", "H–O 1.14 Å, order 0.51"], "forming": ["Hf–O 2.40 Å, order 0.44", "H–O 1.25 Å, order 0.36"], "charge_on_the_first_reactants_atoms_e": 0.09, "structure_Å": "Hf 0.00 0.00 0.00; C -0.17 -2.28 0.16; H 0.26 -2.68 1.10; H 0.35 -2.80 -0.67; H -1.22 -2.60 0.12; C 2.02 -1.37 -2.59; H 1.30 -0.96 -3.32; H 1.70 -2.39 -2.33; H 3.00 -1.44 -3.09; C 2.10 -0.50 -1.37; C 1.96 0.91 -1.34; H 1.75 1.53 -2.21; C 2.09 1.35 0.00; H 2.03 2.39 0.34; C 2.36 0.21 0.80; H 2.54 0.21 1.88; C 2.36 -0.92 -0.04; H 2.52 -1.95 0.28; C -3.42 0.84 0.33; H -3.26 1.51 -0.53; H -4.23 1.27 0.94; H -3.76 -0.13 -0.05; C -2.16 0.70 1.13; C -1.71 -0.46 1.80; H -2.21 -1.43 1.79; C -0.49 -0.17 2.46; H 0.11 -0.88 3.04; C -0.19 1.19 2.23; H 0.67 1.74 2.61; C -1.20 1.72 1.40; H -1.25 2.75 1.03; C -1.84 -1.49 -2.37; H -2.73 -1.74 -1.76; H -1.23 -2.40 -2.48; H -2.20 -1.18 -3.38; O -1.09 -0.46 -1.79; O -0.84 1.75 -1.42; H -1.17 0.78 -1.92; Si -0.57 3.25 -1.98; H -1.84 3.94 -2.29; H 0.15 4.03 -0.93; H 0.27 3.25 -3.21"}], "lowest_complexes_found": [{"what": "the products' complex", "enthalpy_over_the_free_reactants_at_298_K_kJ_mol": {"ωB97M-V": -56.9, "PW6B95-D3(BJ)": -53.8, "PBE0-D3(BJ)": -56.6, "r²SCAN-D4": -52.6, "range": "4.3 kJ/mol, 8% of their mean size", "signs": "agree"}, "entropy_at_298_K_J_mol_K": -168.7, "parting": ["Hf–O 3.95 Å, order 0.04", "H–O 1.85 Å, order 0.05"], "forming": ["Hf–O 2.01 Å, order 0.77", "H–O 0.97 Å, order 0.90"], "charge_on_the_first_reactants_atoms_e": 0.16}, {"what": "the reactants' complex", "enthalpy_over_the_free_reactants_at_298_K_kJ_mol": {"ωB97M-V": -38.1, "PW6B95-D3(BJ)": -35.4, "PBE0-D3(BJ)": -38.5, "r²SCAN-D4": -37.1, "range": "3.1 kJ/mol, 8% of their mean size", "signs": "agree"}, "entropy_at_298_K_J_mol_K": -172.2, "parting": ["Hf–O 2.01 Å, order 0.83", "H–O 0.99 Å, order 0.87"], "forming": ["Hf–O 4.06 Å, order 0.03", "H–O 1.71 Å, order 0.07"], "charge_on_the_first_reactants_atoms_e": 0.12}]}], "rates": {"°C": [100, 200, 300, 400], "log10_rate_constant_cm3_per_molecule_and_s": {"ωB97M-V": [-15.2, -15.4, -15.5, -15.6], "PW6B95-D3(BJ)": [-15.2, -15.4, -15.5, -15.6], "PBE0-D3(BJ)": [-15.1, -15.3, -15.4, -15.5], "r²SCAN-D4": [-14.9, -15.1, -15.3, -15.4], "range": [0.3, 0.3, 0.2, 0.2]}, "ωB97M-V_log10_chance_per_collision": [-5.7, -6.0, -6.1, -6.2], "ωB97M-V_limited_at_300_°C_by": "a saddle", "ωB97M-V_tunnelling_factor_at_the_highest_saddle": [1.0, 1.0, 1.0, 1.0]}, "doubts": ["Some of these results are doubtful; see the notes after them."], "notes_on_the_results": {"doubts": ["Its highest saddle lies below the free reactants in electronic energy, where transition-state theory overstates the rate. No barrier was sought on the way into the complex before it."]}, "run_times": ["search over shapes, conformers and spins, with the learned potential OrbMol-v2, 2 runs (36 atoms): 297 to 367 s each on 16 vCPUs (AMD EPYC).", "ωB97X-D3(BJ) relaxations and vibrations, and single points in four functionals, in PySCF, 2 runs (36 atoms): 8,254 to 8,991 s each on 16 vCPUs (AMD EPYC).", "search over shapes, conformers and spins, with the learned potential OrbMol-v2, 2 runs (6 atoms): 12 to 14 s each on 4 vCPUs (AMD EPYC).", "ωB97X-D3(BJ) relaxations and vibrations, and single points in four functionals, in PySCF, 2 runs (6 atoms): 31 to 55 s each on 4 vCPUs (AMD EPYC).", "search for a reaction's path, with the learned potential OrbMol-v2, 2 runs (42 atoms): 2,007 to 2,174 s each on 16 vCPUs (Intel Xeon).", "ωB97X-D3(BJ) saddle search and vibrations, and single points in four functionals, in PySCF (42 atoms): 5,149 s on 32 vCPUs (AMD EPYC).", "ωB97X-D3(BJ) relaxation of a complex, its vibrations, and single points in four functionals, in PySCF, 2 runs (42 atoms): 7,835 to 9,490 s each on 32 vCPUs (AMD EPYC)."]}